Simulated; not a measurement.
{"material": "Fm-3m Ag(100) on P-43n Ag₃PO₄(110)", "family": "metals on semiconductors and insulators", "design": {"substrate": "Ag3PO4", "film": "Ag", "fit": 1}, "method": "One abrupt interface between two stoichiometric slabs in vacuum, at 0 K, with the film strained to the substrate. Indices are on the axes of each space group's standard setting. Each crystal was relaxed beforehand in r²SCAN+rVV10 in VASP. The learned potential PET-MAD ranked its faces and endings, and with D3 chose the arrangement, and but for magnetic metals and some other magnets set the film's thinning and inner displacements and each slab's far face, which DFT holds as they are. r²SCAN+rVV10 in our DFT code (PAW, 480 eV, dipole correction) relaxed up to 6 Å on each side of the interface, and the same atoms of each slab alone, for up to three pairs of endings. The values are those of the pair with the highest work of separation less the cost of its two cuts, which is the potential's less what the bare slabs gain in DFT. Band edges are those of the unstrained bulk crystals in HSE06, plus any spin–orbit shift from r²SCAN in VASP, lined up by the atoms' potentials in each slab's middle, and followed to the interface along any field there.", "check_against_measurements": {"summary": "The barriers were compared with published measurements on 249 pairs, whatever face was measured and with a pair's two barriers related by its measured gap, and were 0.45 eV off for electrons and 0.53 for holes (root mean square), with the largest misses on wide gaps. Their differences between two substrates under one metal beat predicting none, though for electrons only narrowly without the gaps of over 5 eV, but those between two metals on one substrate didn't: they were 0.44 eV off against 0.38, though 70% of those measured at 0.2 eV or more had the right sign. The works were compared with those of 62 pairs, mostly from liquid drops on ceramics or glass and then raised by 28% (the median by which the solid metals' calculated surface energies exceed their liquids' measured surface tensions), and were 0.76 J/m² too high on average, most of all on nitrides, SiC and diamond, and their differences were worse than predicting none (1.04 against 0.54 J/m²). The dipole is unchecked. Where two metals' barriers were calculated to differ by 0.65 eV or more, the measured difference was typically a third of that, so a ranking of metals is the calculation's, and may not hold in real contacts. The 25 electron barriers that were calculated at 0.6 eV or less, with 1.5 eV or more for holes, were 0.5 eV too low on average. About a fifth of the library was added after this comparison: most of its magnets, ordered alloys and semimetals, every crystal of over 24 atoms, and those with Pr, Nd or a noble gas. Eleven electron barriers with those metals, seven of them Cr's, were then 0.77 eV off, or 0.43 without Cr on BN, which was 2.2 eV too low. Three more were stopped unfinished.", "properties": {"electron barrier": {"bar": "missed, with an error in a change of substrate of 0.63 eV, against a bar of 0.40 and 1.31 for predicting no change", "least_change_taken_as_resolved": "0.65 eV"}, "hole barrier": {"bar": "missed, with an error in a change of substrate of 0.80 eV, against a bar of 0.40 and 1.71 for predicting no change", "least_change_taken_as_resolved": "0.8 eV"}}, "failed": {"a barrier's change between two metals on one substrate": "an error of 0.44 eV, against a bar of 0.40 and 0.38 for predicting no change", "work of separation": "an error in a change of 1.04 J/m², against a bar of 0.45 and 0.54 for predicting no change"}}, "known_limit": "Against measurements of liquid metals on crystals with a gap, this method's works of separation did worse than predicting no change. They are those of ideal, clean faces, and can be many times the measured ones, above all on diamond, SiC and nitrides.", "warnings": ["Nothing tests how far the two crystals would react in time, or whether this interface could be grown. Other faces, endings or oxygen contents can give very different values."], "caution": "Some of these results are doubtful; see the notes after them.", "substrate": {"formula": "Ag3PO4", "space_group": "P-43n", "lattice_lengths_A": [5.982, 5.982, 5.982], "face": "(110)", "cells_in_the_ending": 1, "outer_planes_before_relaxing": "Ag, Ag₂O₂ at 1.0 Å, P₂O₄ at 2.1 Å (the cut goes through a plane of Ag₂, and leaves it partly filled, with Ag)", "on_the_relaxed_bare_face": "each element's outermost atom lies at a depth of 0.0 Å for Ag, 0.2 Å for O and 1.3 Å for P", "hse06_gap_eV": 1.77, "r2scan_rvv10_gap_without_spin_orbit_coupling_eV": 0.56, "spin_orbit_coupling_included": true, "bare_ionisation_energy_eV": 6.36, "bare_electron_affinity_eV": 4.59}, "film": {"formula": "Ag", "space_group": "Fm-3m", "lattice_lengths_A": [4.083, 4.083, 4.083], "face": "(100)", "cells_in_the_ending": 1, "outer_planes_before_relaxing": "Ag, Ag at 2.0 Å", "note": "The lattice lengths are the unstrained crystal's, and the bare levels the strained film's.", "bare_work_function_eV": 4.28}, "fit": "6 cells of Ag(100) on 1 of Ag₃PO₄(110), with [011] along [001], in 50.6 Å² and 132 atoms; the film is strained by +3.6% and −2.3% in the plane and −0.8% along its normal", "values": {"electron_barrier_eV": 0.72, "hole_barrier_eV": 1.05, "work_of_separation_J_per_m2": 1.46, "shortest_distance_across_A": 2.34, "interface_dipole_eV": -1.03}, "standard_errors": {}, "definitions": {"electron_barrier_eV": "The substrate's conduction edge less the Fermi level.", "hole_barrier_eV": "The Fermi level less the substrate's valence edge.", "work_of_separation_J_per_m2": "The energy to part the interface into two relaxed slabs, with the film still strained.", "shortest_distance_across_A": "The shortest distance between an atom of the substrate and one of the film.", "interface_dipole_eV": "How far joining raises the film's levels against the substrate's, from where a common vacuum level puts them."}, "search": ["the learned potential PET-MAD, with D3's dispersion, relaxed 32 placings, and has a work of separation of 1.50 J/m² for this one", "Ag₃PO₄ ends, before relaxing and in one cell of its face, in Ag, Ag₂O₂ at 1.0 Å, P₂O₄ at 2.1 Å (the cut goes through a plane of Ag₂, and leaves it partly filled, with Ag)"], "other_endings": [], "bonding": "shortest distance across 2.34 Å (Ag–O, the film's atom first); contacts within 1.17 times their covalent radii and 0.7 Å of both atoms' shortest: Ag–O 2.0 per nm² at 2.34 Å, Ag–Ag 23.7 per nm² at 2.70–3.09 Å", "structure": {"cell_A": [[5.982, 0.0, 0.0], [0.0, 8.46, 0.0], [0.0, 0.0, 50.4]], "symbols": "Ag O O Ag Ag P P O O O O Ag Ag O O Ag Ag O O Ag Ag P P O O O O Ag Ag O O Ag Ag O O Ag Ag P P O O O O Ag Ag O O Ag Ag O O Ag Ag P P O O O O Ag Ag O O Ag Ag O O Ag Ag P P O O O O Ag Ag O O Ag Ag O O Ag Ag P P O O O O Ag Ag O O Ag Ag Ag Ag Ag Ag Ag Ag Ag Ag Ag Ag Ag Ag Ag Ag Ag Ag Ag Ag Ag Ag Ag Ag Ag Ag Ag Ag Ag Ag Ag Ag Ag Ag Ag Ag Ag", "substrate_atoms": 96, "positions_from_the_learned_potential_A": [[5.54, 6.86, 7.17], [4.98, 4.51, 7.46], [1.56, 8.36, 7.39], [5.74, 1.02, 7.95], [3.03, 3.54, 7.83], [5.96, 4.26, 8.62], [2.69, 8.44, 8.42], [3.57, 7.17, 8.4], [3.6, 1.22, 8.17], [0.92, 3.06, 8.35], [0.85, 5.51, 8.88], [3.13, 5.5, 9.83], [5.92, 7.22, 9.95], [5.11, 3.98, 9.92], [2.06, 0.13, 9.86], [4.88, 1.98, 10.66], [1.93, 2.2, 10.63], [5.07, 8.46, 11.6], [2.11, 4.24, 11.58], [5.95, 5.13, 11.87], [2.92, 7.51, 11.8], [0.0, 0.0, 12.87], [2.99, 4.23, 12.87], [3.88, 2.97, 12.87], [3.88, 5.49, 12.87], [0.89, 7.2, 12.87], [0.89, 1.26, 12.87], [2.99, 1.06, 13.92], [0.0, 3.17, 13.92], [5.09, 0.0, 14.13], [2.1, 4.23, 14.13], [4.49, 6.34, 14.98], [1.5, 6.34, 14.98], [5.09, 4.23, 15.83], [2.1, 0.0, 15.83], [0.0, 1.06, 16.04], [2.99, 3.17, 16.04], [0.0, 4.23, 17.1], [2.99, 0.0, 17.1], [3.88, 7.2, 17.1], [3.88, 1.26, 17.1], [0.89, 2.97, 17.1], [0.89, 5.49, 17.1], [2.99, 5.29, 18.15], [0.0, 7.4, 18.15], [5.09, 4.23, 18.36], [2.1, 0.0, 18.36], [4.49, 2.11, 19.21], [1.5, 2.11, 19.21], [5.09, 0.0, 20.06], [2.1, 4.23, 20.06], [0.0, 5.29, 20.27], [2.99, 7.4, 20.27], [0.0, 0.0, 21.33], [2.99, 4.23, 21.33], [3.88, 2.97, 21.33], [3.88, 5.49, 21.33], [0.89, 7.2, 21.33], [0.89, 1.26, 21.33], [2.99, 1.06, 22.38], [0.0, 3.17, 22.38], [5.09, 0.0, 22.59], [2.1, 4.23, 22.59], [4.49, 6.34, 23.44], [1.5, 6.34, 23.44], [5.09, 4.23, 24.29], [2.1, 0.0, 24.29], [0.0, 1.06, 24.5], [2.99, 3.17, 24.5], [0.0, 4.23, 25.56], [2.99, 0.0, 25.56], [3.88, 7.2, 25.56], [3.88, 1.26, 25.56], [0.89, 2.97, 25.56], [0.89, 5.49, 25.56], [3.02, 5.56, 26.87], [0.01, 7.3, 26.71], [5.1, 4.22, 26.83], [2.08, 0.01, 26.8], [4.26, 2.19, 27.7], [1.18, 2.05, 27.69], [5.04, 8.46, 28.51], [2.2, 4.11, 28.35], [5.94, 5.22, 28.78], [2.96, 7.76, 28.86], [5.92, 8.42, 29.8], [2.85, 4.08, 29.76], [3.63, 2.75, 29.94], [3.85, 5.26, 29.92], [0.91, 7.2, 29.66], [0.77, 1.27, 29.85], [2.68, 1.02, 31.26], [5.62, 3.27, 31.13], [5.03, 8.28, 31.03], [1.73, 4.24, 30.82], [2.59, 6.61, 31.36], [5.64, 6.51, 43.23], [4.15, 7.92, 41.24], [5.65, 6.51, 39.21], [4.14, 7.91, 37.19], [5.65, 6.51, 35.15], [4.17, 7.93, 33.18], [5.64, 3.69, 43.23], [4.15, 5.1, 41.24], [5.65, 3.69, 39.21], [4.15, 5.11, 37.19], [5.65, 3.71, 35.19], [4.2, 5.06, 33.1], [5.64, 0.87, 43.23], [4.15, 2.28, 41.24], [5.65, 0.87, 39.21], [4.15, 2.29, 37.2], [5.64, 0.86, 35.22], [4.16, 2.28, 33.26], [2.65, 6.51, 43.23], [1.16, 7.92, 41.24], [2.66, 6.51, 39.21], [1.17, 7.91, 37.19], [2.65, 6.5, 35.1], [1.09, 7.97, 33.16], [2.65, 3.69, 43.23], [1.16, 5.1, 41.24], [2.66, 3.69, 39.21], [1.17, 5.11, 37.19], [2.66, 3.71, 35.19], [1.1, 5.08, 33.13], [2.65, 0.87, 43.23], [1.16, 2.28, 41.24], [2.66, 0.87, 39.21], [1.16, 2.28, 37.2], [2.65, 0.86, 35.19], [1.16, 2.28, 33.24]], "relaxed_positions_A": [[5.54, 6.86, 7.17], [4.98, 4.51, 7.46], [1.56, 8.36, 7.39], [5.74, 1.02, 7.95], [3.03, 3.54, 7.83], [5.96, 4.26, 8.62], [2.69, 8.44, 8.42], [3.57, 7.17, 8.4], [3.6, 1.22, 8.17], [0.92, 3.06, 8.35], [0.85, 5.51, 8.88], [3.13, 5.5, 9.83], [5.92, 7.22, 9.95], [5.11, 3.98, 9.92], [2.06, 0.13, 9.86], [4.88, 1.98, 10.66], [1.93, 2.2, 10.63], [5.07, 8.46, 11.6], [2.11, 4.24, 11.58], [5.95, 5.13, 11.87], [2.92, 7.51, 11.8], [0.0, 0.0, 12.87], [2.99, 4.23, 12.87], [3.88, 2.97, 12.87], [3.88, 5.49, 12.87], [0.89, 7.2, 12.87], [0.89, 1.26, 12.87], [2.99, 1.06, 13.92], [0.0, 3.17, 13.92], [5.09, 0.0, 14.13], [2.1, 4.23, 14.13], [4.49, 6.34, 14.98], [1.5, 6.34, 14.98], [5.09, 4.23, 15.83], [2.1, 0.0, 15.83], [0.0, 1.06, 16.04], [2.99, 3.17, 16.04], [0.0, 4.23, 17.1], [2.99, 0.0, 17.1], [3.88, 7.2, 17.1], [3.88, 1.26, 17.1], [0.89, 2.97, 17.1], [0.89, 5.49, 17.1], [2.99, 5.29, 18.15], [0.0, 7.4, 18.15], [5.09, 4.23, 18.36], [2.1, 0.0, 18.36], [4.49, 2.11, 19.21], [1.5, 2.11, 19.21], [5.09, 0.0, 20.06], [2.1, 4.23, 20.06], [0.0, 5.29, 20.27], [2.99, 7.4, 20.27], [0.0, 0.0, 21.33], [2.99, 4.23, 21.33], [3.88, 2.97, 21.33], [3.88, 5.49, 21.33], [0.89, 7.2, 21.33], [0.89, 1.26, 21.33], [2.99, 1.06, 22.38], [0.0, 3.17, 22.38], [5.09, 0.0, 22.59], [2.1, 4.23, 22.59], [4.49, 6.34, 23.44], [1.5, 6.34, 23.44], [5.09, 4.23, 24.29], [2.1, 0.0, 24.29], [0.0, 1.06, 24.5], [2.99, 3.17, 24.5], [0.0, 4.23, 25.56], [2.99, 0.0, 25.56], [3.88, 7.2, 25.56], [3.88, 1.26, 25.56], [0.89, 2.97, 25.56], [0.89, 5.49, 25.56], [3.01, 5.46, 26.76], [0.01, 7.4, 26.61], [5.1, 4.21, 26.83], [2.08, 0.0, 26.8], [4.27, 2.13, 27.69], [1.21, 2.07, 27.69], [5.04, 8.4, 28.54], [2.17, 4.15, 28.39], [5.91, 5.29, 28.72], [2.97, 7.67, 28.81], [5.95, 8.4, 29.81], [2.86, 4.07, 29.77], [3.66, 2.74, 29.88], [3.86, 5.24, 29.96], [0.93, 7.17, 29.69], [0.81, 1.24, 29.82], [2.71, 1.04, 31.23], [5.65, 3.24, 31.08], [5.1, 8.29, 31.07], [1.78, 4.17, 30.88], [2.6, 6.61, 31.36], [5.64, 6.51, 43.22], [4.15, 7.92, 41.23], [5.65, 6.51, 39.2], [4.13, 7.91, 37.16], [5.65, 6.51, 35.14], [4.16, 7.94, 33.18], [5.64, 3.69, 43.22], [4.15, 5.1, 41.23], [5.65, 3.69, 39.2], [4.15, 5.11, 37.17], [5.65, 3.71, 35.16], [4.22, 5.07, 33.07], [5.64, 0.87, 43.22], [4.15, 2.28, 41.23], [5.65, 0.87, 39.2], [4.15, 2.29, 37.18], [5.65, 0.86, 35.2], [4.17, 2.29, 33.23], [2.65, 6.51, 43.22], [1.16, 7.92, 41.23], [2.66, 6.51, 39.2], [1.18, 7.91, 37.17], [2.65, 6.5, 35.07], [1.09, 7.98, 33.14], [2.65, 3.69, 43.22], [1.16, 5.1, 41.23], [2.66, 3.69, 39.2], [1.17, 5.11, 37.17], [2.66, 3.72, 35.16], [1.1, 5.08, 33.11], [2.65, 0.87, 43.22], [1.16, 2.28, 41.23], [2.66, 0.87, 39.2], [1.16, 2.29, 37.18], [2.65, 0.87, 35.16], [1.17, 2.29, 33.22]], "largest_force_eV_per_A": 0.053}, "notes_on_the_results": {"warnings": ["Ag₃PO₄'s bare levels, and so the dipole, are those of its partly filled plane, and may be far from a real surface's. So may the line-up, where the crystals hardly bond.", "The joined cell has rearranged, moving an atom of Ag in Ag₃PO₄ by 1.3 Å, and another search could end elsewhere.", "Alone, the slab of Ag₃PO₄ has rearranged, moving an atom of Ag by 2.1 Å. Its bare levels are that slab's, and the work is measured against it."]}, "run_times": ["structure search with the learned potential PET-MAD and D3 (132 atoms): 272 s on 16 vCPUs (Intel Xeon).", "r²SCAN+rVV10 potentials and edges of a bulk crystal in our DFT code (16 atoms): 12 s on 16 vCPUs (Intel Xeon).", "HSE06 band edges of a bulk crystal in our DFT code (16 atoms): 15 s on 16 vCPUs (AMD EPYC).", "r²SCAN+rVV10 relaxation of a slab in our DFT code, 3 runs (36 to 132 atoms): 21 to 505 s each on 16 vCPUs (AMD EPYC).", "r²SCAN+rVV10 single point of a slab in our DFT code, 3 runs (36 to 132 atoms): 28 to 510 s each on 16 vCPUs (AMD EPYC, Intel Xeon)."]}